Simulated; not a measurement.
{"formula": "ScHfPt", "space_group": "Pnma", "property": "plasma frequency and Fermi velocity", "method": {"name": "r²SCAN", "program": "The DFT code and BoltzTraP2 26.3.1", "known_error": "In our tests on 28 metals, its plasma frequencies missed the measured ones by 13% in the median and were mostly too high, most of all in the magnets Fe and FeSn, at 1.7 and 2.6 times the measured."}, "notes": ["BoltzTraP2 interpolated the bands from 990 irreducible k-points. The sums over the Fermi surface are at 300 K, without spin–orbit coupling. The plasma frequency is Drude's, unscreened. All electrons are taken to have one mean free path λ, which isn't calculated. Correlations that make electrons heavier are left out."], "structure": {"cell": {"a": 6.654, "b": 4.595, "c": 8.03}, "sites": [["Sc", "4c", 0.0143, 0.25, 0.1797], ["Hf", "4c", 0.1512, 0.25, 0.5812], ["Pt", "4c", 0.2566, 0.25, 0.9094]], "relaxed_in": "r²SCAN", "starting_structure": "a guess, made by putting other elements into another crystal's structure, and relaxing or resizing it with learned potentials"}, "values": {"plasma_frequency_eV": 2.35, "rms_fermi_velocity_1e5_m_per_s": 2.85, "resistivity_times_mean_free_path_1e-16_ohm_m2": 29.4, "lowest_plasma_frequency_eV": 2.07, "highest_plasma_frequency_eV": 2.66, "resistivity_times_mean_free_path_along_best_axis_1e-16_ohm_m2": 26.5, "resistivity_times_mean_free_path_along_worst_axis_1e-16_ohm_m2": 34.3}, "ground_state": {"method": "r²SCAN", "program": "dft", "energy_above_hull_meV_per_atom": 0, "magnetic_order": "none"}, "notes_on_the_results": {"notes": ["The plasma frequency is 2.66 eV along b, 2.28 along c and 2.07 along a, with a root mean square of 2.35. On their own k-mesh, these sums have 0.53 states per eV and atom at the Fermi level.", "The resistivity times λ is 26.5 × 10⁻¹⁶ Ω m² along b, 28.5 along c and 34.3 along a, with a harmonic mean of 29.4."]}, "run_times": {"this_property": ["r²SCAN single point with band energies, 7 runs (12 atoms, 200 k-points): from 13 s (bands at 60 k-points) to 64 s (bands at 990 k-points) on 16 vCPUs (AMD EPYC), summing to 3.8 min.", "BoltzTraP2, band interpolation and Boltzmann transport, 4 runs (12 atoms, 8 bands): from 3 s (60 irreducible k-points) to 8 s (990 irreducible k-points) on 4 vCPUs (AMD EPYC), summing to 18 s.", "Together these used 61 vCPU-minutes."]}}